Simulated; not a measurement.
{"property": "binding of a point defect to a dislocation", "host": "Au", "host_structure": "fcc", "dislocation": "1/2⟨110⟩ 60° dislocation", "burgers_vector": "1/2⟨110⟩, 2.89 Å long", "line": "⟨110⟩", "glide_plane": "{111}", "defect": "Ga in place of Au", "series": ["Substitutes for Au, and its vacancy, at the 1/2⟨110⟩ 60° dislocation in Au, by defect", "Ga in place of Au at the dislocations of Au, by dislocation", "Substitutional Ga at the 1/2⟨110⟩ 60° dislocation in fcc elements, by host"], "definition": "The defect's energy in the perfect crystal less that at its best place found at the core, each over the same cell without it, so that a positive value means attraction. The defect is defined by the atoms added and removed, and may take any shape.", "cell": "A periodic cell of 630 atoms, 8.7 Å long along the line, has two straight dislocations of opposite sign. Each lies 22 Å from the nearest other, and the cell was strained to cancel its mean normal stresses across the line, which leaves shear stresses of up to 0.6 GPa. Like dislocations repeat every 44 Å on a glide plane, which makes a split or spread core narrower than a lone one. One dislocation takes the defect.", "method": "Plane-wave PAW DFT in our DFT code, at 0 K, with no vibrations or spin–orbit coupling. Every run has a cutoff of 330 eV (the middle of its fade, and below the program's default for many elements), with our DFT code's larger frozen core for Au, and Gaussian smearing of 0.25 eV. PBEsol relaxed the structures, at its own lattice. The values in r²SCAN and RPBE are single points on those, scaled to each one's own volume. Each supercell's energy follows our DFT code's search for lower electronic states, magnetic ones included. The reference is a perfect supercell of 243 atoms with the same length along the line. Forces are under 0.02 eV/Å, with the atoms over 12 Å across the line from the defect held, on a 1×1×2 k-mesh that is shifted by a quarter step. Half-shifted meshes of 2×2×7 and 3×3×7 in the two cells, run from the same moments with no new search, change PBEsol's binding by -0.07 eV, which is added to each method's value. They also decide between places within 0.08 eV.", "search": "At the core the learned potential PET-MAD made 41 relaxations, from unlike sites and from random leaps. DFT relaxed 5 structures: the lowest of those and some sites picked for their strain or bonding. The perfect crystal was searched likewise, with 1 in DFT.", "known_errors": "This kind of calculation narrowly missed its check against measurements. r²SCAN gave 9 of 13 bindings within a factor of 1.5 (median error 18%), while H in Al, N in Fe, O in Ta and Ag in Al were 36 to 70% too weak. Differences between like cases had 13 of 16 signs right, but a median error of 53%, where 50% was allowed. That covers only the hosts Al, Fe, Ni, Cu, Ag, Ta and W. In a test with embedded-atom potentials, this cell bound a vacancy 15% more strongly in Al and 26% more strongly in Cu than a cell over twice as wide. In 5 DFT repeats, a line at least half as long again changed the binding by 0.015 eV (3%) on average. In 11 random cases, a search twice as wide and from another seed changed none by over 0.03 eV (3%). On nine bindings in Al, Cu, Mo and W, eight of them in smaller cells, r²SCAN in VASP differed by 0.012 eV (2%) on average, and by at most 0.035 eV (9%). On 27 in Al, Nb and Ta it differed by 0.029 eV (4%) on average, and most for Fe, whose moments differed too: by 0.12 eV (14%) in Ta, and by 0.23 eV in Nb, where our DFT code found no binding. In 58 tests of r²SCAN, PBEsol and RPBE on small cells, these settings gave forces within 0.5% of those at 600 eV with the default cores.", "doubts": ["Some of these results are doubtful; see the notes after them."], "binding_energy_eV": {"PBEsol": 0.18, "r²SCAN": 0.16, "RPBE": 0.1}, "agreement": "All find attraction. They span 0.08 eV, or 55% of their mean size.", "by_place": {"about": "PBEsol's binding at each unlike place that it relaxed, on the relaxations' mesh, plus the finer meshes' change of the best place's binding. So the other rows can be 0.1 eV off.", "columns": ["x from the core's middle (Å)", "y", "the clean site's volume (% over the crystal's)", "nearest atoms", "binding (eV)"], "rows": [[6.1, -0.2, 0.0, "11 Au at 2.64–2.98 Å", 0.18], [-3.5, -0.3, -1.3, "11 Au at 2.68–2.99 Å", 0.14], [-5.8, -0.3, -1.2, "11 Au at 2.69–2.97 Å", 0.13], [-3.2, 2.2, 4.7, "12 Au at 2.73–3.25 Å", 0.05], [-15.5, 0.1, -0.1, "12 Au at 2.78–2.95 Å", -0.01, "between the dislocations"]]}, "structures_in_PBEsol": {"about": "Of the main states. Atoms are given in Å from the guest, with z along the line, and at the core y normal to {111}. The crystal's nearest neighbours are 2.89 Å apart. A Löwdin charge depends on its basis, and suits only a comparison of the two places.", "clean_core": {"atoms_unlike_the_crystal's_by_common_neighbour_analysis_in_2.89_ang_of_line": {"hcp": 7, "other": 5}}, "at_the_core": {"ang_from_the_core's_middle": 6.1, "side": "the extra half-plane's (compressed)", "clean_site's_Voronoi_volume_percent_over_the_crystal's": 0.0, "nearest_atoms": "11 Au at 2.64–2.98 Å", "ang_off_its_site": 0.04, "host_atoms_that_moved_over_0.3_bonds": 0, "Lowdin_charge_e": -1.08, "moment_added_to_the_cell_muB": 0.0, "atoms": ["Ga 0.00 0.00 0.00", "Au -2.32 0.02 -1.26", "Au 2.36 0.12 1.19", "Au 1.20 2.35 -0.61", "Au -1.46 2.36 0.38", "Au 0.90 -2.33 1.37", "Au -1.53 -2.40 0.03", "Au -2.38 0.00 1.59", "Au 0.03 0.01 -2.87", "Au 0.02 0.01 2.87", "Au 0.90 -2.35 -1.50", "Au 2.48 0.07 -1.66", "Au 1.25 2.47 2.29", "Au -1.46 2.42 -2.51", "Au -1.54 -2.41 -2.86", "Au 3.36 -2.27 -0.17", "Au -1.54 -2.42 2.92", "Au -1.46 2.41 3.27"]}, "in_the_perfect_crystal": {"nearest_atoms": "12 Au at 2.86–2.87 Å", "ang_off_its_site": 0.0, "host_atoms_that_moved_over_0.3_bonds": 0, "Lowdin_charge_e": -1.08, "moment_added_to_the_cell_muB": 0.0, "atoms": ["Ga 0.00 0.00 0.00", "Au 0.83 -2.33 -1.43", "Au -1.65 -2.33 0.00", "Au -0.83 2.33 1.43", "Au 1.65 2.33 0.00", "Au -2.48 0.00 -1.43", "Au 2.48 0.00 1.43", "Au 0.00 0.00 2.86", "Au 0.00 0.00 -2.86", "Au 0.83 -2.34 1.43", "Au -0.83 2.34 -1.43", "Au 2.48 0.00 -1.44", "Au -2.48 0.00 1.44", "Au -1.67 -2.36 -2.89", "Au 1.67 2.36 2.89", "Au 3.34 -2.36 0.00", "Au 1.67 2.36 -2.89", "Au -3.34 2.36 0.00", "Au -1.67 -2.36 2.90"]}}, "notes_on_the_results": {"doubts": ["The other methods borrow the main one's correction for the k-mesh. For this guest their difference from it changes between perfect supercells, so their bindings may be a tenth or more off."]}, "run_times": ["PBEsol relaxation of the host alone in the dipole's cell, with a search for lower electronic states, in our DFT code (630 atoms): 240 s on one H200.", "a search of a defect's sites and shapes, with the learned potential PET-MAD, 2 runs (243 to 630 atoms): 90 to 119 s each on 16 vCPUs (Intel Xeon).", "PBEsol relaxation of the defect in the dipole's cell, with a search for lower electronic states, in our DFT code, 5 runs (630 atoms): 163 to 169 s each on one H100.", "PBEsol single point of the host alone in the dipole's cell, on a finer mesh, in our DFT code (630 atoms): 78 s on one H200.", "PBEsol single point of the defect in the dipole's cell, on a finer mesh, in our DFT code, 3 runs (630 atoms): 157 to 158 s each on one H100.", "r²SCAN single point of the defect in the dipole's cell, with a search for lower electronic states, in our DFT code (630 atoms): 231 s on one H100.", "r²SCAN single point of the host alone in the dipole's cell, with a search for lower electronic states, in our DFT code (630 atoms): 214 s on one H100.", "RPBE single point of the defect in the dipole's cell, with a search for lower electronic states, in our DFT code (630 atoms): 144 s on one H100.", "RPBE single point of the host alone in the dipole's cell, with a search for lower electronic states, in our DFT code (630 atoms): 135 s on one H100.", "PBEsol relaxation of the host alone in the perfect supercell, with a search for lower electronic states, in our DFT code (243 atoms): 644 s on 16 vCPUs (AMD EPYC).", "PBEsol relaxation of the defect in the perfect supercell, with a search for lower electronic states, in our DFT code (243 atoms): 27 s on one H100.", "PBEsol single point of the host alone in the perfect supercell, on a finer mesh, in our DFT code (243 atoms): 26 s on one H100.", "PBEsol single point of the defect in the perfect supercell, on a finer mesh, in our DFT code (243 atoms): 28 s on one H100.", "r²SCAN single point of the defect in the perfect supercell, with a search for lower electronic states, in our DFT code (243 atoms): 33 s on one H100.", "r²SCAN single point of the host alone in the perfect supercell, with a search for lower electronic states, in our DFT code (243 atoms): 846 s on 16 vCPUs (AMD EPYC).", "RPBE single point of the defect in the perfect supercell, with a search for lower electronic states, in our DFT code (243 atoms): 23 s on one H100.", "RPBE single point of the host alone in the perfect supercell, with a search for lower electronic states, in our DFT code (243 atoms): 603 s on 16 vCPUs (AMD EPYC)."]}